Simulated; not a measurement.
{"formula": "Fr2ScInF6", "space_group": "Fm-3m", "property": "orbital make-up of the electronic states", "method": {"name": "r²SCAN, with Löwdin's projections of the states", "program": "our DFT code", "known_error": "In our tests on 61 crystals, our DFT code and VASP agreed within 0.05 eV on a centre and 1 point on a share nine times in ten, but another choice of orbitals often changes a share by 10 to 60% of itself, and typically moves a centre by 0.1 eV, or by 0.3 for an early metal's d and 0.7 for a metal's p."}, "notes": ["Our DFT code projects the states on free atoms' orbitals, made orthogonal by Löwdin's method, and our own script averages over energy, so counts and shares are approximate.", "A shell's centre is the mean energy of the middle 80% of its filled states, over all its element's atoms, and its marks are the means around their 10% and 90% points. Its count includes its share of the bonds, so a formally empty shell has one too.", "What a shell has below the lowest energy that is counted, as in the 2s bands of N, O and F, is left out, so its count can be short.", "Energies are from the valence-band top, and states are counted down to −12 eV, or −17 for In 5s. A shell may have gaps between its marks, so its centre is a mean and needn't be a level. Weight in a distant band can pull a mark far out, and the centre too.", "The shares of the highest filled and the lowest empty state are means over any states that are degenerate with them. Those within 0.3 eV can differ, since a flatter band nearby can outweigh that state.", "The rest of the states lies in shells that aren't named, such as most elements' outer s, or in no orbital, as between the atoms. Most metals' empty p shells aren't projected on, so their neighbours' counts and shares take in part of that weight.", "The d shell of Sc is wide enough to take in part of the neighbours' states, so its weight in the filled states can be too high.", "These states are calculated without spin–orbit coupling, which would split In 5p.", "The remaining notes are on the crystal's structure and ground state.", "Nearly all the compounds of Fr from which the hull is built are copies of like elements' compounds, so a missing competing phase is likelier than usual.", "The gap of a halide in r²SCAN is typically 25 to 35% too narrow, by our tests."], "structure": {"cell": {"a": 9.396}, "sites": [["Fr", "8c", 0.25, 0.25, 0.25], ["Sc", "4a", 0, 0, 0], ["In", "4b", 0.5, 0.5, 0.5], ["F", "24e", 0.2155, 0, 0]], "relaxed_in": "r²SCAN", "starting_structure": "a guess, made by putting other elements into another crystal's structure, with its cell estimated from like compounds, by learned potentials and a fit to DFT's volumes"}, "values": {"filled_shells": {"Sc 3d": {"electrons_per_atom": 1.1, "centre_eV": -4.32, "lower_mark_eV": -5.6, "upper_mark_eV": -3.1}, "In 5s": {"electrons_per_atom": 1.8, "centre_eV": -1.23, "lower_mark_eV": -5.3, "upper_mark_eV": -0.1}, "In 5p": {"electrons_per_atom": 0.5, "centre_eV": -4.86, "lower_mark_eV": -6.4, "upper_mark_eV": -3.5}, "F 2p": {"electrons_per_atom": 5.7, "centre_eV": -3.64, "lower_mark_eV": -4.8, "upper_mark_eV": -3.0}}, "shares_within_0.3_eV_of_the_valence_band_top_percent": {"In 5s": 66, "F 2p": 24, "Sc 3d": 3, "the rest": 8}, "shares_within_0.3_eV_of_the_conduction_band_bottom_percent": {"In 5p": 56, "Sc 3d": 14, "F 2p": 4, "In 5s": 1, "the rest": 26}, "shares_of_the_highest_filled_state_percent": {"In 5s": 64, "F 2p": 29, "the rest": 7}, "shares_of_the_lowest_empty_state_percent": {"In 5p": 59, "Sc 3d": 7, "F 2p": 3, "In 5s": 1, "the rest": 30}}, "ground_state": {"method": "r²SCAN", "program": "our DFT code", "energy_above_hull_meV_per_atom": 26, "magnetic_order": "none"}, "run_times": {"this_property": ["Our DFT code, r²SCAN single point with density of states (10 atoms, 5×5×5 k-mesh, 10×10×10 k-mesh for the density of states): 11 s on 16 vCPUs (Intel Xeon)."]}}